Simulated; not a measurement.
{"formula": "Fr3ZnH5", "space_group": "I4/mcm", "property": "Bader charges", "method": {"name": "r²SCAN, with Bader's analysis of the density", "program": "our DFT code", "known_error": "In our tests on over 100 crystals, our DFT code's and VASP's mean charges of an element differed by 0.01 e in the median, and by about 0.3 e at most, in perchlorates, where our DFT code's match a calculation with all the electrons."}, "notes": ["Sites are numbered by element in the order of the structure's list, and are given only where an element's atoms differ by 0.05 e or more.", "A Bader charge is not an oxidation state: in a salt it's usually smaller, and in an alloy it also counts how the atoms share the space.", "Our own script averages the atoms' charges, and gives any maximum of the density on a bond between two like atoms of a non-metal or metalloid to those atoms.", "The values leave out spin–orbit coupling.", "The remaining notes are on the crystal's structure and ground state.", "Nearly all the compounds of Fr from which the hull is built are copies of like elements' compounds, so a missing competing phase is likelier than usual.", "The gap in r²SCAN is typically 20 to 30% too narrow, by our tests."], "values": {"mean_charges_e": {"Fr": 0.79, "Zn": 0.6, "H": -0.59}, "charges_of_unlike_sites_e": {"H1": -0.75, "H2": -0.56}, "mean_basin_volumes_Å3": {"Fr": 43.3, "Zn": 17.3, "H": 14.7}}, "structure": {"cell": {"a": 8.425, "c": 12.433}, "sites": [["Fr", "4a", 0, 0, 0.25], ["Fr", "8h", 0.1788, 0.6788, 0], ["Zn", "4b", 0, 0.5, 0.25], ["H", "4c", 0, 0, 0], ["H", "16l", 0.1129, 0.6129, 0.3281]], "relaxed_in": "r²SCAN", "starting_structure": "a guess, made by putting other elements into another crystal's structure, with its cell estimated from like compounds, by learned potentials and a fit to DFT's volumes"}, "ground_state": {"method": "r²SCAN", "program": "our DFT code", "energy_above_hull_meV_per_atom": 0, "magnetic_order": "none"}, "run_times": {"this_property": ["Our DFT code, r²SCAN single point with Bader charges (18 atoms, 5×5×5 k-mesh): 47 s on 4 vCPUs (Intel Xeon)."]}}